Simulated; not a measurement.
{"series": "Diffusion of Re along the Σ11 (113)[1-10] symmetric tilt boundary of metals", "what_changes": "the host", "about": "These values are gathered from the members' own records, and the series may have further members that aren't given here. A pair of members is compared in the methods that have both. The methods disagree on it if two put it in opposite orders, each by more than any stated margin, and it's otherwise too close to tell if one is within that margin. Signs are counted likewise. A percentage is null where the mean size is within the margin. Agreement between methods doesn't show that they're right.", "quantities": [{"quantity": "activation energy in the easiest direction, in eV", "methods_and_checks": ["r²SCAN forms and saddles in the DFT code, from a learned potential's search, with the other methods as single points on those structures, scaled to their own lattices. They're at 0 K, with one defect in a small periodic cell. Each activation energy counts from the lowest state in its own cell, so a boundary that binds the mover can have a higher one than the crystal and still carry more. H, B, C, N and O were made to travel only as interstitials. This sort missed its lab check, of activation energies in metals. Differences between guests in one metal were off by 0.41 eV, or 148% of their measured size. Differences between metals' self-diffusion were off by 0.50 eV, or 54% of their measured size. Most guests' measurements are of the triple product, which includes segregation, and were compared with the route's top over the guest in the perfect crystal. The median of three of our higher-energy boundaries stood for a polycrystal. Each was taken in its easiest direction, though a real polycrystal needs the harder ones too."], "members": [{"member": "Cu (fcc)", "r²SCAN": 1.74, "PBEsol": 1.9, "RPBE": 1.63}, {"member": "Mo (bcc)", "r²SCAN": 2.1, "PBEsol": 2.09, "RPBE": 2.0}, {"member": "Rh (fcc)", "r²SCAN": 2.83, "PBEsol": 3.05, "RPBE": 2.64}, {"member": "Ir (fcc)", "r²SCAN": 3.08, "PBEsol": 3.31, "RPBE": 2.89}], "agreement": {"margin": 0.05, "all methods": {"on_each_member's_sign": {"agree": 4, "disagree": 0}, "on_each_pair's_order": {"agree": 6, "disagree": 0}}, "PBEsol against r²SCAN": {"on_each_member's_sign": {"agree": 4, "disagree": 0}, "on_each_pair's_order": {"agree": 6, "disagree": 0}, "mean_difference": 0.15, "mean_absolute_difference_as_percent_of_the_mean_size": 6.4, "mean_absolute_difference_in_changes_between_members_as_percent_of_their_mean_size": 16.4}, "RPBE against r²SCAN": {"on_each_member's_sign": {"agree": 4, "disagree": 0}, "on_each_pair's_order": {"agree": 6, "disagree": 0}, "mean_difference": -0.148, "mean_absolute_difference_as_percent_of_the_mean_size": 6.1, "mean_absolute_difference_in_changes_between_members_as_percent_of_their_mean_size": 7.4}}}, {"quantity": "segregation energy of the lowest state, in eV (negative where it's bound)", "methods_and_checks": ["r²SCAN forms and saddles in the DFT code, from a learned potential's search, with the other methods as single points on those structures, scaled to their own lattices. They're at 0 K, with one defect in a small periodic cell. Each activation energy counts from the lowest state in its own cell, so a boundary that binds the mover can have a higher one than the crystal and still carry more. H, B, C, N and O were made to travel only as interstitials. This sort missed its lab check, of activation energies in metals. Differences between guests in one metal were off by 0.41 eV, or 148% of their measured size. Differences between metals' self-diffusion were off by 0.50 eV, or 54% of their measured size. Most guests' measurements are of the triple product, which includes segregation, and were compared with the route's top over the guest in the perfect crystal. The median of three of our higher-energy boundaries stood for a polycrystal. Each was taken in its easiest direction, though a real polycrystal needs the harder ones too."], "members": [{"member": "Cu (fcc)", "r²SCAN": -0.09, "PBEsol": -0.1, "RPBE": -0.04}, {"member": "Mo (bcc)", "r²SCAN": -0.47, "PBEsol": -0.43, "RPBE": -0.45}, {"member": "Rh (fcc)", "note": "For Re in place of Rh, with one Rh vacancy, in the perfect crystal: the final single point at its highest point in any direction is magnetic, which lowers it by 0.09 eV in r²SCAN, and it wasn't relaxed in that state.", "r²SCAN": -0.02, "PBEsol": -0.02, "RPBE": -0.01}, {"member": "Ir (fcc)", "note": "For Re in place of Ir, with one Ir vacancy, in the perfect crystal: the final single point at its highest point in any direction is magnetic, which lowers it by 0.19 eV in r²SCAN and 0.07 eV in RPBE, and it wasn't relaxed in that state.", "r²SCAN": -0.05, "PBEsol": -0.05, "RPBE": -0.05}], "agreement": {"margin": 0.05, "all methods": {"on_each_member's_sign": {"agree": 1, "disagree": 0, "too_close_to_tell": 3}, "on_each_pair's_order": {"agree": 3, "disagree": 0, "too_close_to_tell": 3}}, "PBEsol against r²SCAN": {"on_each_member's_sign": {"agree": 2, "disagree": 0, "too_close_to_tell": 2}, "on_each_pair's_order": {"agree": 4, "disagree": 0, "too_close_to_tell": 2}, "mean_difference": 0.0075, "mean_absolute_difference_as_percent_of_the_mean_size": 7.9, "mean_absolute_difference_in_changes_between_members_as_percent_of_their_mean_size": 10.8}, "RPBE against r²SCAN": {"on_each_member's_sign": {"agree": 1, "disagree": 0, "too_close_to_tell": 3}, "on_each_pair's_order": {"agree": 3, "disagree": 0, "too_close_to_tell": 3}, "mean_difference": 0.02, "mean_absolute_difference_as_percent_of_the_mean_size": 12.7, "mean_absolute_difference_in_changes_between_members_as_percent_of_their_mean_size": 11.5}}}, {"quantity": "activation energy in the easiest direction less the perfect crystal's, in eV", "methods_and_checks": ["r²SCAN forms and saddles in the DFT code, from a learned potential's search, with the other methods as single points on those structures, scaled to their own lattices. They're at 0 K, with one defect in a small periodic cell. Each activation energy counts from the lowest state in its own cell, so a boundary that binds the mover can have a higher one than the crystal and still carry more. H, B, C, N and O were made to travel only as interstitials. This sort missed its lab check, of activation energies in metals. Differences between guests in one metal were off by 0.41 eV, or 148% of their measured size. Differences between metals' self-diffusion were off by 0.50 eV, or 54% of their measured size. Most guests' measurements are of the triple product, which includes segregation, and were compared with the route's top over the guest in the perfect crystal. The median of three of our higher-energy boundaries stood for a polycrystal. Each was taken in its easiest direction, though a real polycrystal needs the harder ones too."], "members": [{"member": "Cu (fcc)", "r²SCAN": -0.76, "PBEsol": -0.73, "RPBE": -0.7}, {"member": "Mo (bcc)", "r²SCAN": -2.47, "PBEsol": -2.22, "RPBE": -2.05}, {"member": "Rh (fcc)", "note": "For Re in place of Rh, with one Rh vacancy, in the perfect crystal: the final single point at its highest point in any direction is magnetic, which lowers it by 0.09 eV in r²SCAN, and it wasn't relaxed in that state.", "r²SCAN": -1.61, "PBEsol": -1.78, "RPBE": -1.56}, {"member": "Ir (fcc)", "note": "For Re in place of Ir, with one Ir vacancy, in the perfect crystal: the final single point at its highest point in any direction is magnetic, which lowers it by 0.19 eV in r²SCAN and 0.07 eV in RPBE, and it wasn't relaxed in that state.", "r²SCAN": -1.91, "PBEsol": -2.14, "RPBE": -1.89}], "agreement": {"margin": 0.05, "all methods": {"on_each_member's_sign": {"agree": 4, "disagree": 0}, "on_each_pair's_order": {"agree": 6, "disagree": 0}}, "PBEsol against r²SCAN": {"on_each_member's_sign": {"agree": 4, "disagree": 0}, "on_each_pair's_order": {"agree": 6, "disagree": 0}, "mean_difference": -0.03, "mean_absolute_difference_as_percent_of_the_mean_size": 10.1, "mean_absolute_difference_in_changes_between_members_as_percent_of_their_mean_size": 30.2}, "RPBE against r²SCAN": {"on_each_member's_sign": {"agree": 4, "disagree": 0}, "on_each_pair's_order": {"agree": 6, "disagree": 0}, "mean_difference": 0.138, "mean_absolute_difference_as_percent_of_the_mean_size": 8.1, "mean_absolute_difference_in_changes_between_members_as_percent_of_their_mean_size": 22.3}}}, {"quantity": "activation energy of that mover's dilute flux in the easiest direction less the perfect crystal's, in eV (with the segregation energy counted)", "methods_and_checks": ["r²SCAN forms and saddles in the DFT code, from a learned potential's search, with the other methods as single points on those structures, scaled to their own lattices. They're at 0 K, with one defect in a small periodic cell. Each activation energy counts from the lowest state in its own cell, so a boundary that binds the mover can have a higher one than the crystal and still carry more. H, B, C, N and O were made to travel only as interstitials. This sort missed its lab check, of activation energies in metals. Differences between guests in one metal were off by 0.41 eV, or 148% of their measured size. Differences between metals' self-diffusion were off by 0.50 eV, or 54% of their measured size. Most guests' measurements are of the triple product, which includes segregation, and were compared with the route's top over the guest in the perfect crystal. The median of three of our higher-energy boundaries stood for a polycrystal. Each was taken in its easiest direction, though a real polycrystal needs the harder ones too."], "members": [{"member": "Cu (fcc)", "r²SCAN": -0.86, "PBEsol": -0.83, "RPBE": -0.73}, {"member": "Mo (bcc)", "r²SCAN": -2.94, "PBEsol": -2.66, "RPBE": -2.49}, {"member": "Rh (fcc)", "note": "For Re in place of Rh, with one Rh vacancy, in the perfect crystal: the final single point at its highest point in any direction is magnetic, which lowers it by 0.09 eV in r²SCAN, and it wasn't relaxed in that state.", "r²SCAN": -1.62, "PBEsol": -1.8, "RPBE": -1.57}, {"member": "Ir (fcc)", "note": "For Re in place of Ir, with one Ir vacancy, in the perfect crystal: the final single point at its highest point in any direction is magnetic, which lowers it by 0.19 eV in r²SCAN and 0.07 eV in RPBE, and it wasn't relaxed in that state.", "r²SCAN": -1.96, "PBEsol": -2.19, "RPBE": -1.93}], "agreement": {"margin": 0.05, "all methods": {"on_each_member's_sign": {"agree": 4, "disagree": 0}, "on_each_pair's_order": {"agree": 6, "disagree": 0}}, "PBEsol against r²SCAN": {"on_each_member's_sign": {"agree": 4, "disagree": 0}, "on_each_pair's_order": {"agree": 6, "disagree": 0}, "mean_difference": -0.025, "mean_absolute_difference_as_percent_of_the_mean_size": 9.8, "mean_absolute_difference_in_changes_between_members_as_percent_of_their_mean_size": 26.4}, "RPBE against r²SCAN": {"on_each_member's_sign": {"agree": 4, "disagree": 0}, "on_each_pair's_order": {"agree": 6, "disagree": 0}, "mean_difference": 0.165, "mean_absolute_difference_as_percent_of_the_mean_size": 8.9, "mean_absolute_difference_in_changes_between_members_as_percent_of_their_mean_size": 20.4}}}]}